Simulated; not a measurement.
{"formula": "GeNb2O6", "space_group": "R3", "property": "elastic stiffness", "method": {"name": "r²SCAN, from the stresses under strains of about 1% with the atoms relaxed, at 0 K", "program": "dft", "known_error": "In our tests of r²SCAN on semiconductors and insulators without moments, the bulk modulus was typically 6% from the measured one (167 crystals), and the shear modulus 4%, mostly too high (57)."}, "notes": ["The constants are the independent ones, in Voigt's notation, with x along a and y in the plane of a and b.", "The first three moduli are a polycrystal's, as Hill's means of Reuss's and Voigt's bounds, and they give the sound speeds and the Debye temperature. The hydrostatic bulk modulus is a single crystal's, in the limit of zero pressure. The minimum conductivity is Cahill's estimate of what vibrations alone would carry in the same solid fully disordered, at high temperature, and isn't the crystal's.", "An elastically stable crystal can still have unstable vibrations.", "The remaining notes are on the crystal's structure and ground state.", "The gap in r²SCAN is typically 20 to 30% too narrow, by our tests."], "caution": "The crystal's structure or ground state is in some doubt; see the notes after the results.", "values": {"bulk_modulus_GPa": 64.8, "shear_modulus_GPa": 46.3, "young_modulus_GPa": 112, "poisson_ratio": 0.21, "elastically_stable": true, "elastic_constants_GPa": {"C11": 162, "C12": 71.6, "C13": 7.8, "C33": 114, "C44": 38.9, "C14": 2.3, "C15": 1.4}, "density_g_per_cm3": 4.79, "hydrostatic_bulk_modulus_GPa": 61.6, "bulk_modulus_bounds_GPa": [61.6, 68.0], "shear_modulus_bounds_GPa": [44.7, 47.9], "universal_anisotropy_index": 0.46, "bulk_over_shear_modulus": 1.4, "young_moduli_along_x_y_z_GPa": [129, 129, 114], "linear_compressibilities_along_x_y_z_per_TPa": [4.01, 4.01, 8.19], "longitudinal_sound_speed_km_per_s": 5.14, "transverse_sound_speed_km_per_s": 3.11, "mean_sound_speed_km_per_s": 3.44, "debye_temperature_K": 428, "minimum_lattice_thermal_conductivity_W_per_m_K": 1.1}, "structure": {"cell": {"a": 10.488, "c": 11.602}, "sites": [["Ge", "3a", 0, 0, 0], ["Ge", "3a", 0, 0, 0.2357], ["Ge", "3a", 0, 0, 0.5684], ["Nb", "9b", 0.0031, 0.657, 0.8131], ["Nb", "9b", 0.017, 0.3392, 0.1092], ["O", "9b", 0.0214, 0.5107, 0.428], ["O", "9b", 0.0514, 0.6772, 0.9641], ["O", "9b", 0.0508, 0.3797, 0.9576], ["O", "9b", 0.0836, 0.1675, 0.113], ["O", "9b", 0.1814, 0.3651, 0.4883], ["O", "9b", 0.194, 0.0979, 0.4863]], "relaxed_in": "r²SCAN", "starting_structure": "a guess, made by putting other elements into another crystal's structure, and relaxing or resizing it with learned potentials"}, "ground_state": {"method": "r²SCAN", "program": "dft", "energy_above_hull_meV_per_atom": 72, "magnetic_order": "none"}, "notes_on_the_results": {"notes": ["The remaining notes are on the crystal's structure and ground state.", "Another structure of this formula, one built by analogy with a form of SnNb₂O₆, in space group Cc, lies 55 meV per atom below the crystal."]}, "run_times": {"this_property": ["r²SCAN relaxation in a fixed cell for the elastic constants, 5 runs (27 atoms, 54 k-points): from 15 s (4 steps) to 63 s (7 steps) on 16 vCPUs (AMD EPYC), summing to 3.9 min."]}}